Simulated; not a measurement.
{"property": "local vibrational modes of a defect", "host": "zinc-blende GaP", "formula": "GaP", "defect": "Si on a site of Ga paired with an interstitial H", "symbol": "Si_Ga–H_i", "charge": "0", "space_group_of_the_host": "F-43m", "series": ["Local modes of an interstitial H paired with another defect, in zinc-blende GaP", "Local modes of Si_Ga–H_i in zinc-blende GaP, by charge", "Local modes of Si_Ga–H_i(0) across hosts"], "method": "Every value is calculated by DFT, and not measured, in the plane-wave PAW program VASP 6.6.1, and is in the meta-GGA r²SCAN unless it's under another method's name. The cell has 64 sites, on the lattice of r²SCAN in our DFT code, with a shifted 2×2×2 k-mesh, a cutoff of 500 eV and the PAW files Ga_d_GW, H_GW, P_GW and Si. Each run began with a rough one in PBEsol. The form and spin that it starts from were the lowest at this charge in HSE06, in a search of many sites, shapes and spins in our DFT code, on an earlier build, in which this charge is stable for some Fermi levels. That leaves out states whose carrier spreads into the host's bands. Such a search misses a lower form in about 4% of cases. r²SCAN relaxed that start, and moved each light atom (H#2 and Si#1) by ±0.02 Å along three axes. The other force constants began as the perfect supercell's in r²SCAN, with guessed springs for new bonds. Those that a local mode needs were then calculated, by further moves along it, until at least 95% of it lay along calculated moves. That analysis is by our own code. To compare methods, r²SCAN, the screened hybrid HSE06 and the GGAs PBEsol and RPBE were each set to relax the defect in a cell of 64 sites with one k-point, and to move it there along the highest of those modes, up to three (only the highest of a degenerate set), allowing for a small change in their shape. All keep that one lattice. Each method's own would change its values. A stretch's anharmonic levels solve Schrödinger's equation on r²SCAN's curve along that mode alone. That leaves out its coupling to bends, rotation and the neighbours' own motion, which matters most for H between two atoms or in a strong hydrogen bond. There is no dispersion term, spin–orbit coupling, temperature or zero-point expansion of the lattice.", "lab_check": "For modes of H, r²SCAN passed a check against 43 measured lines, mostly stretches, in Si, Ge, III–V and II–VI compounds and oxides. Taking the anharmonic fundamental where one is given, it was 3.3% off on average and 12% at worst, and its changes between defects in one host were 15% off, with the right sign in all 61 that were over 3%. Ten of those stretches have only a harmonic value, which was 5% too high on average. With the same anharmonic shifts, HSE06 was about 4% off (mostly too high), PBEsol 6% (mostly too low) and RPBE 3%. For modes of heavier atoms, r²SCAN passed a check against 45 measured lines in semiconductors, with none in an oxide. It found no mode for one. Its harmonic values of the rest were 2.0% off on average and 9% at worst, and its changes between defects in one host were 8% off, with the right sign in 269 of the 270 that were over 3%. HSE06 was about 2% off, and PBEsol and RPBE 3 to 4% too low. Over both H and heavier atoms, 45 isotope shifts were 4.6% off. Most of the measured lines were read in abstracts, reviews and tables, and no mode in a gap of the host's bands was among them.", "known_error": "No larger cell was tried in this host. In silicon, a cell of this size with this k-mesh mostly gave wavenumbers up to 3% lower than one of 216 sites, and another structure for H beside Pt or Ag. Harder PAW files at 950 eV changed 115 defects' modes by 0.5% on average and 7% at most. Moving every atom changed three defects' by at most 0.2%. A mode near a band's edge can count as local in one cell and not in another, and one can be missed if it's weakly localised, above all in a gap, or if it lies mostly on a displaced neighbour. Under 1,000 cm⁻¹ HSE06's values, which come from its forces, are now and then rough. ", "definitions": "A local mode here lies outside the perfect crystal's phonon bands (over 1% above their top, or in a gap and 2.5% clear of them), and has at least 30% of its kinetic energy on the light atoms and their neighbours. The defect's other atoms may have modes of their own, which are given apart, and only where they were calculated and lie over 2% above the bands. The point group is that of the atoms within about 3 Å of the defect, to 0.05 Å. Modes that it makes degenerate are given as one, at their mean, since the cell's shape and its k-points can split them, and can lower the point group too. Wavenumbers are harmonic unless they're called anharmonic, and are for each element's commonest isotope. Whether a mode shows in infrared absorption or Raman scattering isn't calculated. A light atom's force constants and own wavenumbers are with every other atom held, along its three principal axes, and aren't lines of a spectrum. Its quartiles are those of the wavenumbers among which its kinetic energy along that axis is shared once all atoms move. Inside the host's bands these are rough, since they rest mostly on the perfect crystal's force constants, and are no sharp lines. A small v is a vacancy.", "structure_in_r²SCAN": {"shape": "One Si lies 0.52 Å from a 4-fold site of Ga, with 1 H at 1.54 Å and 4 P at 2.29 to 2.62 Å. One H lies between the sites, with 1 Si at 1.54 Å, 3 Ga at 2.49 Å and 6 P at 2.62 to 2.91 Å. Those two atoms are 1.54 Å apart.", "point_group": "C3v", "atoms_Å": {"Si#1": "0.000 0.000 0.000", "H#2": "0.889 -0.889 0.888", "P#3": "-1.717 -1.070 1.071", "P#4": "1.070 1.716 1.071", "P#5": "1.071 -1.071 -1.716", "P#6": "-1.511 1.513 -1.513", "Ga#7": "-2.961 0.316 -2.962", "Ga#8": "-0.316 2.963 -2.963", "Ga#9": "-2.960 2.962 -0.316"}, "largest_force_left_eV/Å": 0.004}, "electrons_in_r²SCAN": {"net_spin_μB": 0, "least_gap_within_one_spin_at_the_k_point_eV": 2.23, "energies_of_other_net_spins_above_it_unrelaxed_with_64_sites_and_one_k_point_eV": {"2 μB": 2.28}}, "top_of_the_host's_phonon_bands_in_r²SCAN": "398 cm⁻¹, from the force constants of a perfect cell of 216 sites. Those lack the long-range field of the longest longitudinal optical waves, which may lie higher, or in a gap. Without that field a gap among the optical bands can also close, and a mode in it then isn't listed.", "local_modes": [{"r²SCAN_wavenumber_cm⁻¹": 1827, "degeneracy": 1, "lies": "359% above the host's phonon bands", "motion": "It mainly stretches Si#1–H#2.", "shares_of_its_kinetic_energy": {"H#2": 0.97, "Si#1": 0.03}, "moves_for_a_longest_of_1": {"H#2": "0.58 -0.58 0.58"}, "changes_of_bonds_with_those_moves": {"Si#1–H#2": 1.03}, "direction_of_H#2's_move": "0° from a ⟨111⟩ direction", "isotopes_in_r²SCAN": [{"change": "D in place of H at H#2", "wavenumber_cm⁻¹": 1309, "shift_cm⁻¹": -518.0, "ratio_of_H's_to_D's": 1.396}, {"change": "³⁰Si in place of ²⁸Si at Si#1", "wavenumber_cm⁻¹": 1826, "shift_cm⁻¹": -1.5}], "anharmonic_in_r²SCAN": {"fundamental_cm⁻¹": 1744, "change_from_the_harmonic_%": -4.6, "first_overtone_cm⁻¹": 3407, "fundamental_with_D_cm⁻¹": 1266, "ratio_of_H's_to_D's": 1.377, "change_in_Si#1–H#2_in_Å_and_energy_in_eV": ["-0.350 1.386", "-0.175 0.249", "0.000 0.000", "0.175 0.139", "0.350 0.431", "0.526 0.771"], "notes": ["Of the terms that are left out, the neighbours' giving way to its mean pull would by itself lower it by roughly 2%."]}, "by_method_with_64_sites_and_one_k_point_cm⁻¹": {"r²SCAN": 1857, "HSE06": 1831, "PBEsol": 1718, "RPBE": 1779}, "methods'_range_as_%_of_their_mean": 7.7}, {"r²SCAN_wavenumber_cm⁻¹": 960, "degeneracy": 2, "split_in_this_cell_into_cm⁻¹": [960, 960], "lies": "141% above the host's phonon bands", "motion": "H#2 moves across its bond to Si#1: a bend, or wag.", "shares_of_its_kinetic_energy": {"H#2": 0.98}, "isotopes_in_r²SCAN": [{"change": "D in place of H at H#2", "wavenumber_cm⁻¹": 687, "shift_cm⁻¹": -273.4, "ratio_of_H's_to_D's": 1.398}], "by_method_with_64_sites_and_one_k_point_cm⁻¹": {"r²SCAN": 980, "HSE06": 981, "PBEsol": 901, "RPBE": 934}, "methods'_range_as_%_of_their_mean": 8.4}, {"r²SCAN_wavenumber_cm⁻¹": 478, "degeneracy": 2, "split_in_this_cell_into_cm⁻¹": [478, 477], "lies": "20% above the host's phonon bands", "shares_of_its_kinetic_energy": {"Si#1": 0.56, "P#4": 0.14, "P#3": 0.13, "P#5": 0.13}, "isotopes_in_r²SCAN": [{"change": "³⁰Si in place of ²⁸Si at Si#1", "wavenumber_cm⁻¹": 469, "shift_cm⁻¹": -8.9}], "by_method_with_64_sites_and_one_k_point_cm⁻¹": {"r²SCAN": 471, "HSE06": 484, "PBEsol": 461, "RPBE": 474}, "methods'_range_as_%_of_their_mean": 5.0}, {"r²SCAN_wavenumber_cm⁻¹": 283, "degeneracy": 1, "lies": "in the gap between the host's phonon bands, from 255 to 329 cm⁻¹", "motion": "It's mostly a motion of other atoms, with under a tenth of its kinetic energy on H#2 and Si#1.", "shares_of_its_kinetic_energy": {"P#6": 0.64, "Ga#8": 0.08, "Ga#9": 0.08, "Ga#7": 0.08}, "moves_for_a_longest_of_1": {"P#3": "0.01 0.06 -0.06", "P#4": "-0.05 -0.02 -0.05", "P#5": "-0.07 0.06 0.03", "P#6": "-0.56 0.59 -0.58", "Ga#7": "0.16 0.04 0.17", "Ga#8": "-0.05 -0.17 0.17", "Ga#9": "0.16 -0.17 -0.04"}, "changes_of_bonds_with_those_moves": {"Si#1–P#6": 1.01}}], "light_atoms_in_r²SCAN": [{"atom": "H#2", "neighbours_Å": {"Si#1": 1.539}, "principal_axes": [{"axis": "-0.58 0.58 -0.58", "force_constant_eV/Å²": 12.1, "own_wavenumber_cm⁻¹": 1804, "quartiles_cm⁻¹": [1830, 1830, 1830]}, {"axis": "0.74 0.07 -0.67", "force_constant_eV/Å²": 3.35, "own_wavenumber_cm⁻¹": 951, "quartiles_cm⁻¹": [960, 960, 960]}, {"axis": "0.35 0.81 0.47", "force_constant_eV/Å²": 3.35, "own_wavenumber_cm⁻¹": 951, "quartiles_cm⁻¹": [960, 960, 960]}], "harmonic_zero_point_energy_saved_by_D_meV": 67}, {"atom": "Si#1", "neighbours_Å": {"H#2": 1.539, "P#5": 2.289, "P#4": 2.289, "P#3": 2.289, "P#6": 2.619}, "principal_axes": [{"axis": "-0.29 -0.81 -0.52", "force_constant_eV/Å²": 16.0, "own_wavenumber_cm⁻¹": 394, "quartiles_cm⁻¹": [240, 480, 480]}, {"axis": "0.76 0.13 -0.63", "force_constant_eV/Å²": 15.9, "own_wavenumber_cm⁻¹": 394, "quartiles_cm⁻¹": [240, 480, 480]}, {"axis": "0.58 -0.58 0.58", "force_constant_eV/Å²": 13.8, "own_wavenumber_cm⁻¹": 366, "quartiles_cm⁻¹": [210, 220, 260]}]}], "bonds_by_method_with_64_sites_and_one_k_point_Å": {"Si#1–H#2": {"r²SCAN": 1.532, "HSE06": 1.54, "PBEsol": 1.565, "RPBE": 1.549}}, "host_crystal": {"primitive_cell_Å": ["2.7260 -2.7260 0.0000", "-2.7260 0.0000 -2.7260", "2.7260 2.7260 0.0000"], "supercell_matrices": {"64 sites": [[-2, -4, -2], [-2, 0, 2], [-2, 0, -2]]}}, "run_times": ["r²SCAN relaxation, force constants and local modes, in VASP, in the small cell, on a 2×2×2 k-mesh (65 atoms): 7,034 s on 32 vCPUs (AMD EPYC).", "r²SCAN relaxation and displacements, in VASP, in the small cell (65 atoms): 891 s on 16 vCPUs (AMD EPYC).", "HSE06 relaxation and displacements, in VASP, in the small cell (65 atoms): 1,590 s on 32 vCPUs (Intel Xeon).", "PBEsol relaxation and displacements, in VASP, in the small cell (65 atoms): 397 s on 16 vCPUs (AMD EPYC).", "RPBE relaxation and displacements, in VASP, in the small cell (65 atoms): 621 s on 16 vCPUs (AMD EPYC).", "r²SCAN single point at another spin, in VASP, in the small cell (65 atoms): 325 s on 16 vCPUs (AMD EPYC)."]}